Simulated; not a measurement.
{"formula": "FrAuGa", "space_group": "Cmce", "property": "plasma frequency and Fermi velocity", "method": {"name": "r²SCAN", "program": "The DFT code and BoltzTraP2 26.3.1", "known_error": "In our tests on 28 metals, its plasma frequencies missed the measured ones by 13% in the median and were mostly too high, most of all in the magnets Fe and FeSn, at 1.7 and 2.6 times the measured."}, "notes": ["BoltzTraP2 interpolated the bands from 12696 irreducible k-points. The sums over the Fermi surface are at 300 K, without spin–orbit coupling. The plasma frequency is Drude's, unscreened. All electrons are taken to have one mean free path λ, which isn't calculated. Correlations that make electrons heavier are left out.", "The remaining notes are on the crystal's structure and ground state.", "Nearly all the compounds of Fr from which the hull is built are copies of like elements' compounds, so a missing competing phase is likelier than usual."], "caution": "Some of these results are doubtful; see the notes after them.", "structure": {"cell": {"a": 12.272, "b": 8.457, "c": 8.446}, "sites": [["Fr", "8d", 0.1806, 0, 0], ["Au", "8f", 0, 0.1887, 0.3118], ["Ga", "8f", 0, 0.1038, 0.6043]], "relaxed_in": "r²SCAN", "starting_structure": "a guess, made by putting other elements into another crystal's structure, with its cell estimated from like compounds, by learned potentials and a fit to DFT's volumes"}, "values": {"plasma_frequency_eV": 0.75, "rms_fermi_velocity_1e5_m_per_s": 4.55, "resistivity_times_mean_free_path_1e-16_ohm_m2": 405, "lowest_plasma_frequency_eV": 0.74, "highest_plasma_frequency_eV": 0.77, "resistivity_times_mean_free_path_along_best_axis_1e-16_ohm_m2": 352, "resistivity_times_mean_free_path_along_worst_axis_1e-16_ohm_m2": 441}, "ground_state": {"method": "r²SCAN", "program": "dft", "energy_above_hull_meV_per_atom": 0, "magnetic_order": "none"}, "notes_on_the_results": {"notes": ["The plasma frequency is 0.77 eV along a, 0.75 along b and 0.74 along c, with a root mean square of 0.75. On their own k-mesh, these sums have 0.038 states per eV and atom at the Fermi level.", "The resistivity times λ is 352 × 10⁻¹⁶ Ω m² along a, 436 along b and 441 along c, with a harmonic mean of 405.", "In this method it has few carriers, whose number rests on a slight overlap of the bands, so these figures are only rough.", "The remaining notes are on the crystal's structure and ground state.", "The ground state's bands, in r²SCAN, touch or overlap only slightly, and that functional can close a real gap."]}, "run_times": {"this_property": ["r²SCAN single point with band energies, 26 runs (12 atoms, 128 k-points): from 28 s (bands at 42 k-points) to 23 min (bands at 1,270 k-points) on 16 vCPUs, summing to 1.9 h.", "BoltzTraP2, band interpolation and Boltzmann transport, 5 runs (12 atoms): from 3 s (6 bands, 42 irreducible k-points) to 12 s (6 bands, 1,590 irreducible k-points) on 4 vCPUs, summing to 25 s.", "BoltzTraP2, band interpolation and Boltzmann transport, 2 runs (12 atoms, 6 bands): 58 s (4,403 irreducible k-points) and 11 min (12,696 irreducible k-points) on 32 vCPUs.", "Together these used 37 vCPU-hours."]}}